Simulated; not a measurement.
{"property": "nucleation of a metal on a surface: a small cluster, flat against heaped", "metal": "W", "atoms": 2, "substrate": "α-cristobalite SiO₂(101) with 2.4 OSiMe₃ and 2.4 OH per nm²", "series": ["W clusters on α-cristobalite SiO₂(101) with 2.4 OSiMe₃ and 2.4 OH per nm², by the number of atoms", "Clusters of 2 atoms on α-cristobalite SiO₂(101) with 2.4 OSiMe₃ and 2.4 OH per nm², by the metal", "Clusters of 2 W atoms, by the substrate"], "slab": "The slab was cut from the bulk crystal, with two sheets of tetrahedra. Its lowest layers are held at the bulk's places, and their cut bonds are capped with H. Its top was annealed with the learned potential PET-MAD-S 1.6, and r²SCAN+rVV10 then chose among several forms. SiMe₃ took the place of H in half of the silanols. Its cell has 160 atoms. The groups are crowded, and this is one of several ways to place them.", "method": "Plane-wave PAW DFT, with a dipole correction, a 2×2 k-mesh and 0.03 eV of Gaussian smearing, from which the energies are extrapolated to none. r²SCAN+rVV10 (cutoff 570 eV) chose the structures. PBEsol (510 eV) and rev-vdW-DF2 (510 eV) relaxed those again wherever they give a value, with no wider search. All are on r²SCAN+rVV10's lattice. HSE06+D3(BJ) (510 eV) gives single points on r²SCAN+rVV10's structures. In the DFT code each final energy had a search for lower electronic states with collinear spins, which doesn't try every magnetic order. There is no spin–orbit, zero-point or thermal term, and no vibrations were calculated. The free atom is in each method's lowest state, which needn't be the real atom's.", "search": "The learned potentials PET-MAD-S v1.6.0 and PET-OMat-S v1.0.0 (with D3) and a third one relaxed 406 random, grown and altered starts, some of them as deep as the lone adatom, and any that split or came within 4.3 Å of its periodic image was dropped. r²SCAN+rVV10 at 450 eV on a 1×1 k-mesh shifted off Γ began to relax 31 of their low structures, and went on with 10, of which 5 had the full settings. A potential also chose some of the relaxations' steps, but every structure here ends on DFT's own forces (at most 0.06 eV/Å, or 0.08 in the other relaxed methods).", "definitions": "A cluster is heaped if an atom sits on top of others, or stands over 1.2 Å above one and clearly further from the slab, so an upright one counts. Any other is called flat, and can be tilted, puckered or even three-dimensional. Either may be a saddle. One under which a bond of the slab has parted counts apart, as reacted. Reactions, alloying and defects weren't searched for. But for their difference, the energies are of the lower of flat and heaped, and a positive binding is a gain.", "known_errors": "This method missed our own marks against measurements. In r²SCAN+rVV10, dimers' binding on metals had a median error of 47% (0.09 eV; always guessing the measured median gives 34%), too strong in 6 of 14, with the right sign in 10 of 11 changes over 0.1 eV. Lone atoms' binding, nearly all on metals, had a median error of 26% (0.53 eV; always guessing the measured median gives 15%), too strong in 21 of 26, with the right sign in 48 of 62 changes over 0.1 eV. Whether the flat cluster of six is the lower gave the observed wetting in 50 of 59 pairs, and wrongly said 'wets' in 9 and 'does not wet' in 0, while guessing that metals alone are wetted gets 50. No nitride, silica or passivated face was among these. A search of twice the effort from another seed, on 25 random pairs of this sort, ended over 0.1 eV lower for 8 of 129 structures and as much higher for 1 (by at most 1.2 eV, or 11% of that one's binding against free atoms). It found 6 forms that the first hadn't, and missed 3. With a denser mesh (and a metal one layer thicker) or a wider sheet, the binding per atom of 12 clusters of four against free atoms moved by at most 0.09 eV (2%). Heaped less flat moved by at most 0.11 eV (10% of its mean size), but for one case whose new search missed the lowest heap, by 2.0 eV.", "doubts": ["Some of these results are doubtful; see the notes after them."], "energies_eV": {"heaped less flat, for the whole cluster (positive if flat is lower)": {"r²SCAN+rVV10": 0.03, "PBEsol": 0.04, "rev-vdW-DF2": -0.18, "HSE06+D3(BJ)": -0.07}, "binding per atom, against lone adatoms": {"r²SCAN+rVV10": 2.04, "PBEsol": 2.98, "rev-vdW-DF2": 2.75, "HSE06+D3(BJ)": 1.82}, "binding of the last atom, against a lone adatom": {"r²SCAN+rVV10": 4.07, "PBEsol": 5.97, "rev-vdW-DF2": 5.49, "HSE06+D3(BJ)": 3.65}, "energy per atom over the bulk metal": {"r²SCAN+rVV10": 5.78, "PBEsol": 5.8, "rev-vdW-DF2": 5.5}, "binding per atom, against free atoms": {"r²SCAN+rVV10": 2.57, "PBEsol": 3.34, "rev-vdW-DF2": 3.23, "HSE06+D3(BJ)": 2.5}}, "agreement_on_the_sign": {"heaped less flat, for the whole cluster (positive if flat is lower)": "too close to tell, as a value is within 0.05 eV of zero", "binding per atom, against lone adatoms": "all 4 methods agree"}, "reacted_over_the_lowest_intact_in_r²SCAN+rVV10_eV": -3.1, "structures_in_r²SCAN+rVV10": {"surface_cell_ang": [[12.86, 0.0], [-2.05, 12.69]], "flat": {"shape": "a line", "raised_atoms": 0, "distances_between_neighbours_ang": [2.15], "each_atom's_nearest_in_the_slab_ang": ["H 2.40, H 2.49, H 2.65", "H 2.31, H 2.41, O 2.43, H 2.44, H 2.49, H 2.65, C 2.71"], "heights_over_the_clean_slab's_highest_atom_but_H_ang": [-1.53, -1.3], "largest_move_of_a_slab_atom_but_H_ang": 0.92, "bader_charge_e": 0.33, "atoms'_Hirshfeld_moments_muB": [-2.3, 2.1], "moment_of_the_cell_muB": 0.0, "highest_filled_and_lowest_empty_level_on_the_mesh_from_the_vacuum_eV": [-3.64, -1.41], "binding_within_the_cluster_lifted_off_and_frozen_eV": 3.77, "binding_of_that_frozen_cluster_to_the_slab_eV": 1.37, "distance_to_its_periodic_image_ang": 11.3, "atoms_from_its_middle_ang": ["W -0.82 -0.69 -0.12", "W 0.82 0.69 0.12"], "nearest_slab_atoms_ang": ["H 2.68 -0.37 0.97", "H -1.35 1.35 -1.26", "H 2.98 0.09 -0.76", "O 1.89 2.39 -1.24", "H 0.79 2.63 1.59", "H 1.23 -1.23 -1.42", "H -1.33 -3.23 0.42", "C 3.43 -0.02 0.23", "H -3.43 -1.30 -1.09", "C 1.84 2.94 1.56", "H 2.46 2.15 2.00", "H 3.86 0.92 0.56", "H -2.24 -2.72 1.85", "O -2.03 1.62 -1.95", "Si 2.45 3.54 -0.11", "O -1.11 -0.46 -3.40", "C -2.20 -3.47 1.05", "H -4.08 -1.03 0.53", "O 1.95 -1.75 -1.90"]}, "heaped": {"shape": "a line", "raised_atoms": 1, "distances_between_neighbours_ang": [2.11], "each_atom's_nearest_in_the_slab_ang": ["O 2.26, O 2.28, H 2.57", "H 2.77, H 3.14, H 3.16"], "heights_over_the_clean_slab's_highest_atom_but_H_ang": [-2.25, -0.68], "largest_move_of_a_slab_atom_but_H_ang": 1.15, "bader_charge_e": 0.19, "atoms'_Hirshfeld_moments_muB": [-1.6, 1.8], "moment_of_the_cell_muB": 0.0, "highest_filled_and_lowest_empty_level_on_the_mesh_from_the_vacuum_eV": [-3.16, -1.98], "binding_within_the_cluster_lifted_off_and_frozen_eV": 3.79, "binding_of_that_frozen_cluster_to_the_slab_eV": 1.32, "distance_to_its_periodic_image_ang": 11.6, "atoms_from_its_middle_ang": ["W 0.08 0.70 -0.79", "W -0.08 -0.70 0.79"], "nearest_slab_atoms_ang": ["O -1.91 0.83 -1.85", "O 2.04 1.81 -1.17", "H -2.43 0.32 -1.21", "H 1.31 -1.65 -1.42", "H -1.39 2.81 1.02", "H 3.05 -0.67 1.08", "H -1.15 -3.64 0.39", "Si 2.17 2.07 -2.80", "H 1.15 2.25 1.84", "Si -1.83 0.26 -3.40", "H 3.21 -0.37 -0.63", "O -0.97 -1.09 -3.44"]}, "reacted": {"shape": "a line", "distances_between_neighbours_ang": [2.26], "each_atom's_nearest_in_the_slab_ang": ["H 1.69, H 1.79, O 2.35", "O 1.93, H 1.95, C 2.14"], "heights_over_the_clean_slab's_highest_atom_but_H_ang": [-1.48, -1.62], "slab_bonds_parted": {"C–H": 1, "H–O": 1}, "largest_move_of_a_slab_atom_but_H_ang": 2.47, "bader_charge_e": 1.94, "atoms'_Hirshfeld_moments_muB": [1.3, -1.3], "moment_of_the_cell_muB": 0.0, "highest_filled_and_lowest_empty_level_on_the_mesh_from_the_vacuum_eV": [-3.86, -2.09], "distance_to_its_periodic_image_ang": 11.1, "atoms_from_its_middle_ang": ["W 0.78 -0.82 0.07", "W -0.78 0.82 -0.07"], "nearest_slab_atoms_ang": ["H 2.00 0.29 0.40", "H -0.03 -0.09 1.49", "O -1.64 1.24 -1.74", "C 0.04 2.74 0.43", "H -0.52 -2.37 -0.76", "O 2.23 -1.61 -1.59", "H 0.21 -3.14 0.75", "H 0.86 2.91 -0.27", "H 3.06 -1.23 -1.27", "C -0.32 -3.31 -0.20", "H 0.48 2.79 1.43", "H 3.79 -0.63 0.75", "H -3.23 2.87 -0.33", "Si -1.47 0.90 -3.29", "H 0.29 -3.96 -0.84", "H -2.96 2.83 1.42", "Si -1.20 4.14 0.28"]}}, "states_in_HSE06+D3(BJ)": {"flat": {"moment_of_the_cell_muB": 0.0, "highest_filled_and_lowest_empty_level_on_the_mesh_from_the_vacuum_eV": [-4.08, -1.16]}, "heaped": {"moment_of_the_cell_muB": 0.0, "highest_filled_and_lowest_empty_level_on_the_mesh_from_the_vacuum_eV": [-3.33, -1.66]}, "clean slab": {"band_edges_from_the_vacuum_on_a_2x2_mesh_through_Gamma_eV": [-7.51, -0.78]}, "D3's_part_of_heaped_less_flat_which_can_jump_with_coordination_eV": 0.0}, "lone_adatom": {"binding_against_the_free_atom_eV": {"r²SCAN+rVV10": 0.53, "PBEsol": 0.36, "rev-vdW-DF2": 0.48, "HSE06+D3(BJ)": 0.68}, "in_r²SCAN+rVV10": {"each_atom's_nearest_in_the_slab_ang": ["H 2.60, O 2.66, H 2.70"], "heights_over_the_clean_slab's_highest_atom_but_H_ang": [-1.54], "largest_move_of_a_slab_atom_but_H_ang": 0.7, "bader_charge_e": 0.16, "atoms'_Hirshfeld_moments_muB": [5.3], "moment_of_the_cell_muB": 6.0, "highest_filled_and_lowest_empty_level_on_the_mesh_from_the_vacuum_eV": [-3.39, -1.72]}}, "free_atom's_unpaired_electrons": {"r²SCAN+rVV10": 6.0, "PBEsol": 6.0, "rev-vdW-DF2": 6.0, "HSE06+D3(BJ)": 6.0}, "bulk_metal_cohesive_energy_eV": {"r²SCAN+rVV10": 8.35, "PBEsol": 9.14, "rev-vdW-DF2": 8.73}, "clean_slab_in_r²SCAN+rVV10": {"band_edges_from_the_vacuum_on_a_2x2_mesh_through_Gamma_eV": [-6.86, -0.93]}, "notes_on_the_results": {"doubts": ["Under the lone adatom, a slab atom over 4.5 Å away moved by 0.5 Å, so its energy may include a change of the surface itself.", "The lone adatom lies 1.5 Å below the slab's highest atom but H, and so in the surface or a hollow of it.", "Under the flat cluster, a slab atom over 4.5 Å away moved by 0.8 Å, so its energy may include a change of the surface itself.", "An atom of the flat cluster lies 1.5 Å below the slab's highest atom but H, and so in the surface or a hollow of it.", "Under the heaped cluster, a slab atom over 4.5 Å away moved by 0.9 Å, so its energy may include a change of the surface itself.", "An atom of the heaped cluster lies 2.2 Å below the slab's highest atom but H, and so in the surface or a hollow of it.", "With 1 and 2 W a reacted structure lies lower in r²SCAN+rVV10, so the intact ones that the energies use are only metastable."]}, "run_times": ["relaxations with a learned potential, and not DFT, 6 runs (161 to 162 atoms): 1 to 13 s each on one shared H100.", "search for a cluster's structures on the learned potential PET-MAD-S v1.6.0, 2 runs (161 to 162 atoms): 1,189 to 1,283 s each on 8 vCPUs (AMD EPYC, Intel Xeon).", "search for a cluster's structures on the learned potential PET-OMat-S v1.0.0, 2 runs (161 to 162 atoms): 1,071 to 2,867 s each on 8 vCPUs (AMD EPYC, Intel Xeon).", "r²SCAN+rVV10 points of a first look at a cluster, in the DFT code, 14 runs (161 to 162 atoms): 258 to 844 s each on 8 vCPUs (AMD EPYC, AMD EPYC 9755, Intel Xeon).", "r²SCAN+rVV10 points of a first look at a cluster (first steps chosen on PET-MAD-S v1.6.0, corrected to them), in the DFT code, 8 runs (161 to 162 atoms): 230 to 1,224 s each on 8 vCPUs (AMD EPYC, AMD EPYC 9755, Intel Xeon).", "r²SCAN+rVV10 points of a first look at a cluster (first steps chosen on PET-OMat-S v1.0.0, corrected to them), in the DFT code, 11 runs (161 to 162 atoms): 241 to 496 s each on 8 vCPUs (AMD EPYC, AMD EPYC 9755, Intel Xeon).", "r²SCAN+rVV10 points that relax a cluster, in the DFT code, 10 runs (161 to 162 atoms): 140 to 2,593 s each on 8 vCPUs (AMD EPYC, AMD EPYC 9755, Intel Xeon).", "r²SCAN+rVV10 points that relax a cluster (first steps chosen on PET-MAD-S v1.6.0, corrected to them), in the DFT code, 3 runs (161 to 162 atoms): 160 to 1,086 s each on 8 vCPUs (Intel Xeon).", "r²SCAN+rVV10 points that relax a cluster, with the search for lower states (first steps chosen on PET-MAD-S v1.6.0, corrected to them), in the DFT code, 3 runs (161 to 162 atoms): 486 to 876 s each on 16 vCPUs (AMD EPYC, Intel Xeon 6975P-C).", "r²SCAN+rVV10 points that relax a cluster, with the search for lower states, in the DFT code, 4 runs (161 to 162 atoms): 370 to 928 s each on 16 vCPUs (AMD EPYC, Intel Xeon).", "search for a cluster's structures at the lone adatom's depth, on the learned potential PET-MAD-S v1.6.0, 3 runs (162 atoms): 285 to 414 s each on 16 vCPUs (Intel Xeon).", "search for a cluster's structures at the lone adatom's depth, on the learned potential PET-OMat-S v1.0.0, 3 runs (162 atoms): 302 to 497 s each on 16 vCPUs (AMD EPYC, Intel Xeon).", "r²SCAN+rVV10 points of a first look at a cluster (first steps chosen on PET-MAD-S v1.6.0, corrected to them), in the DFT code, 3 runs (162 atoms): 29 to 40 s each on one H100.", "r²SCAN+rVV10 points of a first look at a cluster (first steps chosen on PET-OMat-S v1.0.0, corrected to them), in the DFT code, 5 runs (162 atoms): 27 to 61 s each on one H100.", "r²SCAN+rVV10 points that relax a cluster (first steps chosen on PET-OMat-S v1.0.0, corrected to them), in the DFT code (162 atoms): 62 s on one H100.", "r²SCAN+rVV10 points that relax a cluster, with the search for lower states (first steps chosen on PET-OMat-S v1.0.0, corrected to them), in the DFT code (162 atoms): 41 s on one H100.", "PBEsol points that relax a cluster, with the search for lower states (first steps chosen on PET-MAD-S v1.6.0, corrected to them), in the DFT code (162 atoms): 6,120 s on 16 vCPUs (Intel Xeon).", "PBEsol points that relax a cluster, with the search for lower states, in the DFT code, 3 runs (161 to 162 atoms): 426 to 1,156 s each on 16 vCPUs (Intel Xeon, Intel Xeon 6975P-C).", "rev-vdW-DF2 points that relax a cluster, with the search for lower states (first steps chosen on PET-MAD-S v1.6.0, corrected to them), in the DFT code (162 atoms): 1,016 s on 16 vCPUs (AMD EPYC).", "HSE06+D3(BJ) single point of a cluster on its slab, with the search for lower states, in the DFT code, 3 runs (161 to 162 atoms): 1,290 to 3,886 s each on 32 vCPUs (AMD EPYC, Intel Xeon).", "r²SCAN+rVV10 single points of a cluster lifted off its slab, with the search for lower states, in the DFT code, 2 runs (2 atoms): 129 to 135 s each on 8 vCPUs (AMD EPYC).", "rev-vdW-DF2 points that relax a cluster, with the search for lower states, in the DFT code, 2 runs (161 to 162 atoms): 361 to 5,296 s each on 16 vCPUs (Intel Xeon, Intel Xeon 6975P-C).", "r²SCAN+rVV10 relaxation of a clean slab (160 atoms): 491 s on 16 vCPUs (Intel Xeon).", "test of whether clusters break a slab's bonds, on the learned potential PET-MAD-S v1.6.0 (164 atoms): 450 s on 4 vCPUs (Intel Xeon).", "test of whether clusters break a slab's bonds, on the learned potential PET-OMat-S v1.0.0 (164 atoms): 435 s on 4 vCPUs (Intel Xeon).", "drawing of a cluster's random starts, 14 runs (161 to 166 atoms): 2 to 3 s each on 4 vCPUs (AMD EPYC, Intel Xeon).", "r²SCAN+rVV10 points that relax a cluster (first steps chosen on PET-OMat-S v1.0.0, corrected to them), in the DFT code (161 atoms): 468 s on 8 vCPUs (AMD EPYC).", "PBEsol relaxation of a clean slab, 2 runs (160 atoms): 266 to 339 s each on 16 vCPUs (Intel Xeon).", "rev-vdW-DF2 relaxation of a clean slab, 2 runs (160 atoms): 228 to 1,029 s each on 16 vCPUs (AMD EPYC, Intel Xeon).", "r²SCAN+rVV10 single point of a clean slab, with the search for lower states, in the DFT code (160 atoms): 132 s on 16 vCPUs (AMD EPYC).", "r²SCAN+rVV10 states of a free atom in the DFT code (1 atoms): 43 s on 8 vCPUs (AMD EPYC).", "r²SCAN+rVV10 relaxation of a bulk metal in the DFT code (1 atoms): 11 s on 8 vCPUs (AMD EPYC).", "r²SCAN+rVV10 single point of a clean slab, for its band edges, in the DFT code (160 atoms): 9 s on one H200.", "PBEsol single point of a clean slab, with the search for lower states, in the DFT code (160 atoms): 150 s on 16 vCPUs (AMD EPYC).", "PBEsol states of a free atom in the DFT code (1 atoms): 14 s on 8 vCPUs (AMD EPYC).", "PBEsol relaxation of a bulk metal in the DFT code (1 atoms): 8 s on 8 vCPUs (AMD EPYC).", "rev-vdW-DF2 single point of a clean slab, with the search for lower states, in the DFT code (160 atoms): 121 s on 16 vCPUs (AMD EPYC).", "rev-vdW-DF2 states of a free atom in the DFT code (1 atoms): 27 s on 8 vCPUs (AMD EPYC).", "rev-vdW-DF2 relaxation of a bulk metal in the DFT code (1 atoms): 9 s on 8 vCPUs (AMD EPYC).", "HSE06+D3(BJ) single point of a clean slab, with the search for lower states, in the DFT code (160 atoms): 59 s on one H200.", "HSE06+D3(BJ) states of a free atom in the DFT code (1 atoms): 36 s on 8 vCPUs (AMD EPYC).", "HSE06+D3(BJ) single point of a clean slab, for its band edges, in the DFT code (160 atoms): 12 s on one H200."]}